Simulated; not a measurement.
{"material": "amorphous As₅₀Ga₅Se₂₃.₄S₂₁.₆", "family": "chalcogenide glasses", "design": {"Ge": 0, "As": 50, "Sb": 0, "Si": 0, "Ga": 5, "chalcogens": {"Se": 52, "S": 48}}, "nominal_atomic_percent": {"As": 50, "Ga": 5, "Se": 23.4, "S": 21.6}, "method": "One small cell of this glass, which a learned potential quenched from the melt. r²SCAN-D3 in the DFT code relaxed the atoms without spin, in a cell whose volume the potential had set, and HSE06 was run on the result. A gap lies between a cell's highest filled and lowest empty levels at Γ. The gap without tail states leaves about four orbitals per hundred atoms out of each band. The formation energy is from the elements' crystals, with no correction. The quench is many orders of magnitude faster than any real melt's, and the glass has no hydrogen or pores, so a deposited film may be denser or lighter. This composition may crystallise or unmix when it is really melted. In tests r²SCAN-D3 lowered the potential's resting cells by 20 to 75 meV/atom, so the potential's structures are approximate.", "check_against_measurements": "None of these values has been checked against measurements.", "atoms_in_the_cell": {"As": 40, "Ga": 4, "S": 18, "Se": 18}, "shows_crystalline_order": false, "formation_energy_ev_per_atom": -0.074, "r2scan_gap_ev": 0.422, "r2scan_gap_without_tail_states_ev": 1.585, "hse06_gap_ev": 0.66, "hse06_gap_without_tail_states_ev": 2.017, "relaxation": {"converged": true, "steps": 14, "energy_change_ev": -1.808, "largest_force_left_ev_per_angstrom": 0.037}, "structure_from_the_learned_potential": {"cubic_cell_side_angstrom": 13.017, "positions_angstrom": {"As": [[10.637, 6.894, 1.527], [12.209, 10.78, 10.906], [6.129, 11.257, 9.246], [6.599, 3.029, 8.763], [2.064, 0.677, 0.565], [12.553, 11.781, 8.611], [8.938, 12.612, 11.19], [8.402, 12.269, 8.79], [10.453, 9.073, 11.398], [7.034, 6.13, 10.498], [6.299, 0.495, 0.487], [10.175, 3.723, 5.6], [7.462, 3.318, 5.279], [4.851, 9.035, 3.153], [5.318, 7.973, 10.546], [6.98, 8.158, 2.092], [4.441, 5.586, 2.606], [10.691, 8.497, 4.397], [12.135, 8.781, 6.493], [9.321, 10.029, 8.207], [11.411, 9.141, 0.692], [11.122, 5.364, 7.336], [1.152, 4.567, 6.105], [11.08, 11.03, 6.736], [7.895, 6.213, 8.124], [7.552, 2.653, 12.888], [2.208, 2.313, 6.411], [5.9, 0.043, 4.159], [5.959, 8.627, 7.072], [11.398, 0.018, 11.479], [4.944, 1.229, 8.183], [2.677, 1.461, 3.04], [6.035, 6.316, 0.752], [9.117, 1.122, 2.705], [1.5, 3.717, 2.313], [8.259, 12.237, 1.329], [1.279, 6.986, 8.658], [6.217, 4.701, 6.969], [3.728, 11.993, 3.559], [1.33, 10.505, 12.177]], "Ga": [[7.461, 6.712, 4.041], [2.311, 10.078, 7.163], [12.993, 6.731, 11.777], [12.0, 1.594, 4.249]], "S": [[3.356, 4.236, 1.134], [9.507, 2.564, 0.999], [5.574, 7.129, 5.34], [0.599, 8.512, 0.23], [4.528, 7.58, 12.63], [5.772, 1.515, 2.401], [12.13, 7.179, 3.242], [7.356, 4.495, 3.408], [11.806, 0.744, 9.366], [5.147, 0.09, 10.156], [9.471, 4.644, 8.703], [11.544, 7.551, 10.199], [1.056, 0.643, 4.41], [11.098, 0.147, 2.751], [9.437, 6.817, 5.215], [11.686, 3.814, 3.885], [0.969, 9.376, 5.432], [2.32, 8.912, 9.138]], "Se": [[7.448, 11.333, 3.385], [7.9, 9.831, 6.278], [4.07, 2.671, 5.02], [5.345, 4.42, 10.293], [6.681, 9.901, 11.159], [4.522, 10.402, 6.286], [4.321, 10.836, 1.569], [10.717, 1.513, 6.282], [0.635, 11.827, 1.036], [8.659, 1.975, 10.871], [1.731, 12.302, 7.888], [0.455, 2.454, 0.572], [1.901, 5.872, 10.695], [3.031, 7.511, 2.628], [2.811, 6.064, 7.007], [3.049, 2.604, 8.682], [11.781, 5.291, 0.199], [12.906, 3.987, 8.09]]}}, "structure_relaxed_by_dft": {"cubic_cell_side_angstrom": 13.017, "positions_angstrom": {"As": [[10.666, 6.8, 1.595], [12.412, 10.803, 10.924], [6.401, 11.237, 9.304], [6.749, 3.195, 8.944], [1.98, 0.477, 0.605], [12.59, 11.757, 8.492], [9.187, 12.413, 11.331], [8.66, 12.242, 8.919], [10.542, 9.239, 11.399], [7.254, 6.095, 10.606], [6.019, 0.485, 0.505], [10.131, 3.643, 5.571], [7.582, 3.505, 5.273], [4.892, 8.986, 3.312], [5.576, 7.945, 10.526], [6.948, 8.28, 1.952], [4.408, 5.544, 2.419], [10.723, 8.528, 4.345], [12.148, 8.742, 6.415], [9.39, 9.982, 8.166], [11.316, 9.074, 0.743], [11.196, 5.349, 7.131], [1.271, 4.267, 6.229], [11.084, 11.007, 6.666], [8.004, 6.306, 8.223], [7.408, 2.484, 12.692], [2.518, 2.165, 6.637], [5.858, 0.479, 4.299], [6.022, 8.819, 6.923], [11.591, 0.041, 11.47], [5.169, 1.312, 8.359], [2.464, 1.31, 2.971], [6.095, 6.343, 0.726], [8.899, 1.05, 2.528], [1.588, 3.614, 2.197], [7.915, 12.16, 1.33], [1.274, 6.903, 8.587], [6.349, 4.792, 7.074], [3.649, 12.299, 4.123], [1.374, 10.308, 12.446]], "Ga": [[7.57, 6.92, 3.899], [2.286, 9.929, 7.007], [12.96, 6.64, 11.731], [11.708, 1.486, 4.025]], "S": [[3.204, 4.387, 0.854], [9.342, 2.437, 0.796], [5.708, 7.302, 5.303], [0.443, 8.425, 0.306], [4.586, 7.464, 12.477], [5.633, 1.708, 2.399], [12.183, 7.162, 3.253], [7.43, 4.687, 3.42], [11.939, 0.704, 9.284], [5.246, 12.978, 10.21], [9.67, 4.812, 8.689], [11.435, 7.55, 10.297], [0.804, 0.777, 4.357], [10.851, 12.99, 2.621], [9.379, 7.001, 5.255], [11.126, 3.665, 3.601], [1.015, 9.172, 5.308], [2.413, 8.827, 8.967]], "Se": [[7.152, 11.549, 3.491], [7.934, 10.176, 6.248], [4.174, 3.026, 5.198], [5.36, 4.583, 10.318], [6.858, 9.907, 11.262], [4.469, 10.578, 6.157], [3.9, 11.045, 2.157], [10.633, 1.431, 6.227], [0.422, 11.721, 1.096], [8.483, 1.617, 10.693], [1.681, 12.213, 7.737], [0.437, 2.366, 0.509], [1.873, 5.857, 10.681], [3.125, 7.574, 2.551], [2.859, 5.857, 7.118], [3.221, 2.534, 8.957], [11.9, 5.23, 0.319], [12.82, 3.953, 8.12]]}}, "run_times": ["a learned potential's quench at 0.5 K/ps in LAMMPS, 4 melts to a run, 4 runs (400 to 401 atoms): 10,432 to 10,639 s each on 4 vCPUs (AMD EPYC).", "a learned potential's quench of 6 small cells in LAMMPS (80 atoms): 323 s on 4 vCPUs (AMD EPYC).", "r²SCAN-D3 relaxation, 6 runs (79 to 80 atoms): 113 to 372 s each on 16 vCPUs (AMD EPYC, Intel Xeon).", "r²SCAN-D3 single point, 6 runs (79 to 80 atoms): 8 to 22 s each on 16 vCPUs (AMD EPYC).", "HSE06 single point, 6 runs (79 to 80 atoms): 31 to 44 s each on 16 vCPUs (AMD EPYC)."]}